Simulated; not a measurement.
{"formula": "HfRuIn5", "space_group": "P4/mmm", "property": "plasma frequency and Fermi velocity", "method": {"name": "r²SCAN", "program": "The DFT code and BoltzTraP2 26.3.1", "known_error": "In our tests on 28 metals, its plasma frequencies missed the measured ones by 13% in the median and were mostly too high, most of all in the magnets Fe and FeSn, at 1.7 and 2.6 times the measured."}, "notes": ["BoltzTraP2 interpolated the bands from 144 irreducible k-points. The sums over the Fermi surface are at 300 K, without spin–orbit coupling. The plasma frequency is Drude's, unscreened. All electrons are taken to have one mean free path λ, which isn't calculated. Correlations that make electrons heavier are left out."], "structure": {"cell": {"a": 4.538, "c": 7.303}, "sites": [["Hf", "1a", 0, 0, 0], ["Ru", "1b", 0, 0, 0.5], ["In", "1c", 0.5, 0.5, 0], ["In", "4i", 0, 0.5, 0.2957]], "relaxed_in": "r²SCAN", "starting_structure": "a guess, made by putting other elements into a known structure and scaling its cell"}, "values": {"plasma_frequency_eV": 4.77, "rms_fermi_velocity_1e5_m_per_s": 6.56, "resistivity_times_mean_free_path_1e-16_ohm_m2": 15.1, "lowest_plasma_frequency_eV": 4.17, "highest_plasma_frequency_eV": 5.04, "resistivity_times_mean_free_path_along_best_axis_1e-16_ohm_m2": 13.5, "resistivity_times_mean_free_path_along_worst_axis_1e-16_ohm_m2": 19.5}, "ground_state": {"method": "r²SCAN", "program": "dft", "energy_above_hull_meV_per_atom": 101, "magnetic_order": "none"}, "notes_on_the_results": {"notes": ["The plasma frequency is 5.04 eV in the ab plane and 4.17 along c, with a root mean square of 4.77. On their own k-mesh, these sums have 0.43 states per eV and atom at the Fermi level.", "The resistivity times λ is 13.5 × 10⁻¹⁶ Ω m² in the ab plane and 19.5 along c, with a harmonic mean of 15.1."]}, "run_times": {"this_property": ["r²SCAN single point with band energies, 2 runs (7 atoms, 294 k-points): 12 s (bands at 63 k-points) and 19 s (bands at 144 k-points) on 4 vCPUs (AMD EPYC).", "r²SCAN single point with band energies (7 atoms, 294 k-points, bands at 320 k-points): 17 s on 16 vCPUs (AMD EPYC).", "BoltzTraP2, band interpolation and Boltzmann transport, 2 runs (7 atoms, 4 bands): 4 s (63 irreducible k-points) and 5 s (144 irreducible k-points) on 4 vCPUs (AMD EPYC).", "Together these used 7.2 vCPU-minutes."]}}